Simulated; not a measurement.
{"formula": "Cd2(SeO4)(OH)2", "space_group": "C2/c", "property": "band gap", "method": {"name": "HSE06, without phonons or spin–orbit coupling, but for the values that name the coupling", "program": "dft", "known_error": "In our tests on 31 oxides and halides of Zn, Cd, Ga, In, Ge, Sn or Sb, HSE06's gap was nearly always narrower than the measured one, by 0.55 eV on average."}, "notes": ["Coordinates of k are in the reciprocal axes of the conventional cell."], "values": {"band_gap_eV": 3.85, "gap_type": "indirect", "valence_top_at": "zone-boundary point k = (1, 0, −0.5)", "conduction_bottom_at": "Γ", "least_direct_gap_eV": 4.01, "least_direct_gap_at": "Γ", "band_gap_with_spin_orbit_eV": 3.84}, "structure": {"cell": {"a": 12.019, "b": 7.857, "c": 6.476, "beta": 115.96}, "sites": [["Cd", "8f", 0.2465, 0.097, 0.1796], ["H", "8f", 0.0964, 0.1405, 0.6985], ["Se", "4e", 0, 0.3123, 0.25], ["O", "8f", 0.0448, 0.1942, 0.0909], ["O", "8f", 0.1165, 0.4342, 0.4206], ["O", "8f", 0.185, 0.1353, 0.7951]], "relaxed_in": "r²SCAN", "starting_structure": "a guess, made by putting other elements into another crystal's structure, and relaxing or resizing it with learned potentials"}, "ground_state": {"method": "r²SCAN", "program": "dft", "energy_above_hull_meV_per_atom": 0, "band_gap_eV": 2.68, "magnetic_order": "none"}, "notes_on_the_results": {"notes": ["The gap with spin–orbit coupling is HSE06's, less the 0.01 eV that the coupling takes from the gap in r²SCAN on this structure."]}, "run_times": {"this_property": ["HSE06 single point with band energies (22 atoms, 36 k-points, bands at 5 k-points): 35 s on 16 vCPUs (Intel Xeon).", "r²SCAN+SOC single point with band energies (22 atoms, 36 k-points, with a search for the band edges over many further k-points): 18 s on 16 vCPUs (Intel Xeon).", "Together these used 14 vCPU-minutes.", "Of these, the runs added for a study of the band edges with spin–orbit coupling (methods run: r²SCAN+SOC) used 4.8 vCPU-minutes.", "A calculation may also rest on runs that weren't added for it."]}}